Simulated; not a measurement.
{"material": "Cm B₄C(010) on Fm-3m CdO(100)", "family": "junctions of semiconductors and insulators", "design": {"substrate": "CdO", "film": "B4C", "fit": 1}, "method": "One abrupt interface between two stoichiometric slabs in vacuum, at 0 K, with the film strained to the substrate. Indices are on the axes of each space group's standard setting. Each crystal was relaxed beforehand in r²SCAN+rVV10 in VASP. The learned potential PET-MAD ranked its faces and endings, and with D3 chose the arrangement, and but for magnetic metals and some other magnets set the film's thinning and inner displacements and each slab's far face, which DFT holds as they are. r²SCAN+rVV10 in our DFT code (PAW, 480 eV, dipole correction) relaxed up to 6 Å on each side of the interface, and the same atoms of each slab alone, for up to three pairs of endings. The values are those of the pair with the highest work of separation less the cost of its two cuts, which is the potential's less what the bare slabs gain in DFT. Band edges are those of the unstrained bulk crystals in HSE06, plus any spin–orbit shift from r²SCAN in VASP, lined up by the atoms' potentials in each slab's middle, and followed to the interface along any field there.", "check_against_measurements": {"summary": "The valence offsets were compared with published measurements on 103 pairs, whatever face was measured, and the conduction offsets on 40, many of them derived from measured gaps. They were 0.91 and 0.93 eV off (root mean square). Half of the valence offsets were within 0.38 eV, but 19 missed by over 1 eV, and the worst by 3.9 eV. Sorted afterwards, those with a face that is said to be made neutral by a partly filled plane, or with a warning of a field, did no better than predicting no change, and those with a gap of over 6 eV were about 1.2 eV off. The work and the dipole are unchecked. About a fifth of the library was added after this comparison: most of its magnets, ordered alloys and semimetals, every crystal of over 24 atoms, and those with Pr, Nd or a noble gas.", "properties": {"valence offset": {"bar": "missed, with a mean error in a change of 0.92 eV, against a bar of 0.35 and 1.76 for predicting no change", "least_change_taken_as_resolved": "0.95 eV"}, "conduction offset": {"bar": "missed, with a mean error in a change of 0.70 eV, against a bar of 0.35 and 1.42 for predicting no change", "least_change_taken_as_resolved": "0.95 eV"}}}, "known_limit": "Our DFT code often warns that a k-mesh, which is shifted off Γ, lacks the crystal's symmetry. For 107 bulk crystals with that warning, the HSE06 gaps were within 0.1 eV of VASP's. Its effect on the slabs is untested.", "warnings": ["B₄C is a small ordered cell, which stands for a crystal whose mixed atoms are usually disordered. Its gap and band edges may differ from a random one's by a few tenths of an eV.", "Real boron carbide's gap is much narrower than any ordered cell's.", "Nothing tests how far the two crystals would react in time, or whether this interface could be grown. Other faces, endings or oxygen contents can give very different values."], "caution": "Some of these results are doubtful; see the notes after them.", "substrate": {"formula": "CdO", "space_group": "Fm-3m", "lattice_lengths_A": [4.706, 4.706, 4.706], "face": "(100)", "cells_in_the_ending": 1, "outer_planes_before_relaxing": "CdO, CdO at 2.4 Å", "on_the_relaxed_bare_face": "each element's outermost atom lies at a depth of 0.0 Å for O and 0.0 Å for Cd", "hse06_gap_eV": 0.88, "r2scan_rvv10_gap_without_spin_orbit_coupling_eV": 0.06, "spin_orbit_coupling_included": true, "bare_ionisation_energy_eV": 5.72, "bare_electron_affinity_eV": 4.84}, "film": {"formula": "B4C", "space_group": "Cm", "lattice_lengths_A": [8.747, 5.592, 5.041], "face": "(010)", "cells_in_the_ending": 1, "outer_planes_before_relaxing": "B₂, B₂ at 0.5 Å, B₄C₃ at 1.4 Å, B₂ at 2.3 Å", "on_the_relaxed_bare_face": "each element's outermost atom lies at a depth of 0.0 Å for B and 1.3 Å for C", "note": "The lattice lengths are the unstrained crystal's, and the bare levels the strained film's.", "hse06_gap_eV": 3.78, "r2scan_rvv10_gap_without_spin_orbit_coupling_eV": 3.19, "spin_orbit_coupling_included": false, "bare_ionisation_energy_eV": 6.05, "bare_electron_affinity_eV": 2.27}, "fit": "2 cells of B₄C(010) on 7 of CdO(100), with [101] along [01-3], in 77.5 Å² and 320 atoms; the film is strained by +4.5% and −4.1% in the plane and +0.3% along its normal", "values": {"valence_offset_eV": 0.57, "conduction_offset_eV": 3.48, "work_of_separation_J_per_m2": 3.26, "shortest_distance_across_A": 1.39, "interface_dipole_eV": 0.91, "alignment": "staggered (type II), with the lower conduction edge in CdO and the higher valence edge in B₄C"}, "standard_errors": {"valence_offset_eV": 0.2, "conduction_offset_eV": 0.2, "interface_dipole_eV": 0.2}, "definitions": {"valence_offset_eV": "The film's valence edge less the substrate's.", "conduction_offset_eV": "The film's conduction edge less the substrate's.", "work_of_separation_J_per_m2": "The energy to part the interface into two relaxed slabs, with the film still strained.", "shortest_distance_across_A": "The shortest distance between an atom of the substrate and one of the film.", "interface_dipole_eV": "How far joining raises the film's levels against the substrate's, from where a common vacuum level puts them.", "standard_errors": "Rough allowances for tied endings, a field in a slab, charge in r²SCAN's bands or a semimetal's gap on the k-mesh. They aren't statistical, and leave out the method's own error."}, "search": ["the learned potential PET-MAD, with D3's dispersion, relaxed 32 placings of 2 pairs of endings, and has a work of separation of 3.32 J/m² for this one", "CdO ends, before relaxing and in one cell of its face, in CdO, CdO at 2.4 Å", "B₄C ends, before relaxing and in one cell of its face, in B₂, B₂ at 0.5 Å, B₄C₃ at 1.4 Å, B₂ at 2.3 Å"], "other_endings": ["in the same DFT with B₄C ending in B, B₂ at 0.5 Å, B at 1.0 Å, B₄C₃ at 1.9 Å (the cut goes through a plane of B₂, and leaves it partly filled, with B), which ranks 0.78 J/m² behind: valence offset +0.33 eV, conduction offset +3.23 eV, dipole +0.86 eV and work of separation 2.18 J/m², with a bare ionisation energy of 6.25 eV for B₄C and B–O nearest across (its joined cell's furthest atom, of Cd, moved 1.92 Å; less sure, for a field in a slab, charge in r²SCAN's own bands, states deep in a bare slab's gap, a rearranged joined cell and the start of a reaction or of mixing)"], "bonding": "shortest distance across 1.39 Å (B–O, the film's atom first); contacts within 1.17 times their covalent radii and 0.7 Å of both atoms' shortest: B–O 6.5 per nm² at 1.39–1.43 Å, B–Cd 6.5 per nm² at 2.20–2.53 Å, C–Cd 5.2 per nm² at 2.34–2.49 Å", "structure": {"cell_A": [[3.327, 6.655, 0.0], [-9.982, 3.327, 0.0], [0.0, 0.0, 53.76]], "symbols": "Cd O Cd O Cd O Cd O Cd O Cd O Cd O Cd O Cd O Cd O Cd O Cd O Cd O Cd O Cd O Cd O Cd O Cd O Cd O Cd O Cd O Cd O Cd O Cd O Cd O Cd O Cd O Cd O Cd O Cd O Cd O Cd O Cd O Cd O Cd O Cd O Cd O Cd O Cd O Cd O Cd O Cd O Cd O Cd O Cd O Cd O Cd O Cd O Cd O Cd O Cd O Cd O Cd O Cd O Cd O Cd O Cd O Cd O Cd O Cd O Cd O Cd O Cd O Cd O Cd O Cd O Cd O Cd O Cd O Cd O B B B B B B B B C C C B B B B B B B B B B B B C C C B B B B B B B B B B B B C C C B B B B B B B B B B B B C C C B B B B B B B B B B B B C C C B B B B B B B B B B B B C C C B B B B B B B B B B B B C C C B B B B B B B B B B B B C C C B B B B B B B B B B B B C C C B B B B B B B B B B B B C C C B B B B B B B B B B B B C C C B B B B B B B B B B B B C C C B B B B", "substrate_atoms": 140, "positions_from_the_learned_potential_A": [[-4.99, 4.99, 7.1], [-6.66, 3.33, 7.09], [-6.66, 3.33, 9.42], [-5.0, 4.99, 9.43], [-4.99, 4.99, 11.76], [-6.65, 3.33, 11.76], [-6.65, 3.33, 14.11], [-4.99, 4.99, 14.11], [-4.99, 4.99, 16.47], [-6.65, 3.33, 16.47], [-6.65, 3.33, 18.82], [-4.99, 4.99, 18.82], [-4.99, 4.99, 21.17], [-6.65, 3.33, 21.17], [-6.65, 3.33, 23.53], [-4.99, 4.99, 23.53], [-4.95, 4.95, 25.8], [-6.59, 3.5, 26.13], [-6.58, 3.41, 28.55], [-4.51, 4.3, 28.73], [-4.99, 8.32, 7.1], [-6.66, 6.65, 7.09], [-6.66, 6.65, 9.42], [-5.0, 8.32, 9.43], [-4.99, 8.32, 11.76], [-6.65, 6.65, 11.76], [-6.65, 6.65, 14.11], [-4.99, 8.32, 14.11], [-4.99, 8.32, 16.47], [-6.65, 6.65, 16.47], [-6.65, 6.65, 18.82], [-4.99, 8.32, 18.82], [-4.99, 8.32, 21.17], [-6.65, 6.65, 21.17], [-6.65, 6.65, 23.53], [-4.99, 8.32, 23.53], [-4.93, 8.4, 25.89], [-6.73, 6.7, 25.95], [-6.11, 6.58, 28.06], [-5.03, 8.53, 28.11], [-1.66, 4.99, 7.1], [-3.33, 3.33, 7.09], [-3.33, 3.33, 9.42], [-1.67, 4.99, 9.43], [-1.66, 4.99, 11.76], [-3.33, 3.33, 11.76], [-3.33, 3.33, 14.11], [-1.66, 4.99, 14.11], [-1.66, 4.99, 16.47], [-3.33, 3.33, 16.47], [-3.33, 3.33, 18.82], [-1.66, 4.99, 18.82], [-1.66, 4.99, 21.17], [-3.33, 3.33, 21.17], [-3.33, 3.33, 23.53], [-1.66, 4.99, 23.53], [-1.69, 5.09, 25.88], [-3.17, 3.36, 25.79], [-3.34, 2.74, 27.8], [-1.53, 4.85, 28.6], [-1.66, 8.32, 7.1], [-3.33, 6.65, 7.09], [-3.33, 6.65, 9.42], [-1.67, 8.32, 9.43], [-1.66, 8.32, 11.76], [-3.33, 6.65, 11.76], [-3.33, 6.65, 14.11], [-1.66, 8.32, 14.11], [-1.66, 8.32, 16.47], [-3.33, 6.65, 16.47], [-3.33, 6.65, 18.82], [-1.66, 8.32, 18.82], [-1.66, 8.32, 21.17], [-3.33, 6.65, 21.17], [-3.33, 6.65, 23.53], [-1.66, 8.32, 23.53], [-1.83, 8.15, 25.91], [-3.46, 6.57, 25.8], [-3.64, 7.56, 29.61], [-1.83, 8.11, 28.13], [-8.32, 4.99, 7.1], [-6.66, 9.98, 7.09], [3.32, 6.65, 9.42], [-8.32, 4.99, 9.43], [-8.32, 4.99, 11.76], [0.0, 0.0, 11.76], [0.0, 0.0, 14.11], [-8.32, 4.99, 14.11], [-8.32, 4.99, 16.47], [0.0, 0.0, 16.47], [0.0, 0.0, 18.82], [-8.32, 4.99, 18.82], [-8.32, 4.99, 21.17], [0.0, 0.0, 21.17], [0.0, 0.0, 23.53], [-8.32, 4.99, 23.53], [-8.33, 4.98, 25.91], [-0.07, 0.06, 26.16], [3.18, 6.49, 28.64], [0.77, 1.86, 28.66], [1.66, 4.99, 7.1], [-0.0, 3.33, 7.09], [-0.0, 3.33, 9.42], [1.66, 4.99, 9.43], [1.66, 4.99, 11.76], [-0.0, 3.33, 11.76], [-0.0, 3.33, 14.11], [1.66, 4.99, 14.11], [1.66, 4.99, 16.47], [-0.0, 3.33, 16.47], [-0.0, 3.33, 18.82], [1.66, 4.99, 18.82], [1.66, 4.99, 21.17], [-0.0, 3.33, 21.17], [-0.0, 3.33, 23.53], [1.66, 4.99, 23.53], [1.71, 5.05, 25.78], [0.02, 3.32, 25.86], [0.19, 3.77, 27.99], [1.59, 4.9, 29.34], [-1.66, 1.66, 7.1], [-0.0, 6.65, 7.09], [-0.0, 6.65, 9.42], [-1.67, 1.66, 9.43], [-1.66, 1.66, 11.76], [-0.0, 6.65, 11.76], [-0.0, 6.65, 14.11], [-1.66, 1.66, 14.11], [-1.66, 1.66, 16.47], [-0.0, 6.65, 16.47], [-0.0, 6.65, 18.82], [-1.66, 1.66, 18.82], [-1.66, 1.66, 21.17], [-0.0, 6.65, 21.17], [-0.0, 6.65, 23.53], [-1.66, 1.66, 23.53], [-1.63, 1.61, 25.77], [0.05, 6.6, 25.99], [-0.29, 6.7, 29.09], [-2.24, 1.84, 29.41], [0.53, 6.55, 46.66], [2.13, 6.87, 46.67], [1.62, 5.42, 46.14], [-2.29, 1.36, 46.14], [0.03, 5.57, 45.35], [-6.9, 9.42, 45.37], [-0.67, 1.2, 45.37], [-0.33, 3.4, 45.59], [-0.29, 7.29, 45.35], [0.42, 2.26, 45.24], [-1.08, 4.54, 45.24], [-2.3, 1.49, 44.43], [1.64, 5.29, 44.43], [-8.67, 5.71, 43.99], [-1.96, 4.39, 43.98], [2.22, 6.9, 43.94], [0.47, 6.55, 43.91], [-2.52, 2.82, 43.43], [1.86, 3.96, 43.43], [-9.06, 4.78, 42.54], [-1.11, 3.59, 42.54], [-1.57, 5.33, 42.55], [-1.2, 7.55, 42.52], [0.58, 3.14, 42.53], [-0.35, 6.4, 42.54], [-0.31, 0.43, 42.55], [1.87, 3.98, 41.65], [-2.52, 2.81, 41.65], [0.48, 6.55, 41.18], [2.21, 6.9, 41.16], [-1.95, 4.4, 41.12], [-8.67, 5.72, 41.11], [1.64, 5.31, 40.64], [-2.3, 1.48, 40.63], [0.09, 5.6, 39.74], [3.03, 6.09, 39.74], [-0.74, 1.18, 39.74], [-0.39, 3.39, 39.74], [-0.24, 7.3, 39.74], [0.47, 2.25, 39.74], [-1.15, 4.6, 39.74], [-2.29, 1.48, 38.85], [1.64, 5.31, 38.84], [-8.67, 5.71, 38.37], [-1.95, 4.4, 38.36], [2.21, 6.9, 38.32], [0.48, 6.55, 38.3], [-2.52, 2.81, 37.83], [1.86, 3.97, 37.83], [-9.06, 4.77, 36.93], [-1.12, 3.6, 36.93], [-1.57, 5.34, 36.93], [-1.23, 7.54, 36.93], [0.59, 3.14, 36.93], [-0.36, 6.41, 36.94], [-0.31, 0.44, 36.93], [1.87, 3.98, 36.04], [-2.52, 2.81, 36.04], [0.48, 6.55, 35.57], [2.21, 6.9, 35.55], [-1.95, 4.4, 35.51], [-8.67, 5.72, 35.5], [1.64, 5.31, 35.03], [-2.3, 1.48, 35.02], [0.09, 5.61, 34.13], [3.04, 6.08, 34.12], [-0.73, 1.17, 34.11], [-0.36, 3.39, 34.14], [-0.24, 7.29, 34.14], [0.49, 2.24, 34.12], [-1.14, 4.58, 34.14], [-2.29, 1.47, 33.22], [1.63, 5.3, 33.21], [-8.68, 5.74, 32.74], [-1.94, 4.36, 32.77], [2.22, 6.88, 32.66], [0.47, 6.54, 32.67], [-2.52, 2.8, 32.19], [1.85, 3.98, 32.16], [-9.02, 4.74, 31.36], [-1.12, 3.61, 31.3], [-1.58, 5.33, 31.39], [-1.24, 7.58, 31.25], [0.58, 3.12, 31.29], [-0.48, 6.42, 31.45], [-0.16, 0.37, 31.43], [1.86, 3.92, 30.33], [-2.48, 2.84, 30.38], [-2.03, 4.52, 29.89], [-8.58, 5.51, 29.86], [-4.46, 8.22, 46.66], [-2.86, 8.54, 46.67], [-3.37, 7.08, 46.14], [-7.28, 3.02, 46.14], [-4.96, 7.24, 45.35], [-1.91, 7.76, 45.37], [-5.66, 2.87, 45.37], [-5.32, 5.06, 45.59], [-5.28, 8.95, 45.35], [-4.57, 3.93, 45.24], [-6.07, 6.21, 45.24], [-7.29, 3.16, 44.43], [-3.35, 6.96, 44.43], [-3.68, 4.05, 43.99], [-6.95, 6.06, 43.98], [-2.77, 8.56, 43.94], [-4.53, 8.21, 43.91], [-7.52, 4.48, 43.43], [-3.13, 5.63, 43.43], [-4.07, 3.12, 42.54], [-6.1, 5.26, 42.54], [-6.56, 7.0, 42.55], [-6.19, 9.21, 42.52], [-4.41, 4.8, 42.53], [-5.34, 8.07, 42.54], [-5.3, 2.09, 42.55], [-3.13, 5.64, 41.65], [-7.51, 4.48, 41.65], [-4.51, 8.21, 41.18], [-2.78, 8.56, 41.16], [-6.94, 6.07, 41.12], [-3.68, 4.05, 41.11], [-3.35, 6.97, 40.64], [-7.29, 3.14, 40.63], [-4.9, 7.27, 39.74], [-1.96, 7.75, 39.74], [-5.73, 2.84, 39.74], [-5.39, 5.05, 39.74], [-5.24, 8.96, 39.74], [-4.52, 3.91, 39.74], [-6.14, 6.26, 39.74], [-7.29, 3.14, 38.85], [-3.35, 6.97, 38.84], [-3.68, 4.05, 38.37], [-6.94, 6.07, 38.36], [-2.78, 8.56, 38.32], [-4.51, 8.21, 38.3], [-7.51, 4.48, 37.83], [-3.13, 5.64, 37.83], [-4.06, 3.11, 36.93], [-6.12, 5.26, 36.93], [-6.56, 7.0, 36.93], [-6.22, 9.21, 36.93], [-4.4, 4.8, 36.93], [-5.35, 8.07, 36.94], [-5.31, 2.1, 36.93], [-3.13, 5.64, 36.04], [-7.51, 4.48, 36.04], [-4.51, 8.21, 35.57], [-2.78, 8.56, 35.55], [-6.94, 6.07, 35.51], [-3.68, 4.05, 35.5], [-3.35, 6.97, 35.03], [-7.29, 3.14, 35.02], [-4.9, 7.28, 34.14], [-1.94, 7.76, 34.14], [-5.73, 2.84, 34.15], [-5.36, 5.05, 34.14], [-5.24, 8.95, 34.14], [-4.52, 3.9, 34.14], [-6.14, 6.26, 34.13], [-7.29, 3.14, 33.27], [-3.34, 6.98, 33.27], [-3.69, 4.02, 32.78], [-6.94, 6.1, 32.75], [-2.79, 8.57, 32.71], [-4.51, 8.2, 32.7], [-7.47, 4.47, 32.28], [-3.14, 5.63, 32.31], [-4.09, 3.14, 31.31], [-6.08, 5.27, 31.38], [-6.52, 7.0, 31.3], [-6.06, 9.2, 31.15], [-4.43, 4.82, 31.42], [-5.33, 8.02, 31.38], [-5.26, 2.14, 31.43], [-3.15, 5.67, 30.62], [-7.41, 4.45, 30.55], [-6.9, 5.96, 29.96], [-3.82, 4.26, 29.93]], "relaxed_positions_A": [[-4.99, 4.99, 7.1], [-6.66, 3.33, 7.09], [-6.66, 3.33, 9.42], [-5.0, 4.99, 9.43], [-4.99, 4.99, 11.76], [-6.65, 3.33, 11.76], [-6.65, 3.33, 14.11], [-4.99, 4.99, 14.11], [-4.99, 4.99, 16.47], [-6.65, 3.33, 16.47], [-6.65, 3.33, 18.82], [-4.99, 4.99, 18.82], [-4.99, 4.99, 21.17], [-6.65, 3.33, 21.17], [-6.65, 3.33, 23.53], [-4.99, 4.99, 23.53], [-4.97, 4.98, 25.83], [-6.6, 3.49, 26.04], [-6.57, 3.37, 28.44], [-4.53, 4.26, 28.74], [-4.99, 8.32, 7.1], [-6.66, 6.65, 7.09], [-6.66, 6.65, 9.42], [-5.0, 8.32, 9.43], [-4.99, 8.32, 11.76], [-6.65, 6.65, 11.76], [-6.65, 6.65, 14.11], [-4.99, 8.32, 14.11], [-4.99, 8.32, 16.47], [-6.65, 6.65, 16.47], [-6.65, 6.65, 18.82], [-4.99, 8.32, 18.82], [-4.99, 8.32, 21.17], [-6.65, 6.65, 21.17], [-6.65, 6.65, 23.53], [-4.99, 8.32, 23.53], [-4.96, 8.43, 25.91], [-6.74, 6.7, 25.98], [-5.97, 6.67, 28.15], [-5.14, 8.7, 28.12], [-1.66, 4.99, 7.1], [-3.33, 3.33, 7.09], [-3.33, 3.33, 9.42], [-1.67, 4.99, 9.43], [-1.66, 4.99, 11.76], [-3.33, 3.33, 11.76], [-3.33, 3.33, 14.11], [-1.66, 4.99, 14.11], [-1.66, 4.99, 16.47], [-3.33, 3.33, 16.47], [-3.33, 3.33, 18.82], [-1.66, 4.99, 18.82], [-1.66, 4.99, 21.17], [-3.33, 3.33, 21.17], [-3.33, 3.33, 23.53], [-1.66, 4.99, 23.53], [-1.7, 5.11, 25.93], [-3.2, 3.4, 25.77], [-3.32, 2.73, 27.78], [-1.51, 4.79, 28.59], [-1.66, 8.32, 7.1], [-3.33, 6.65, 7.09], [-3.33, 6.65, 9.42], [-1.67, 8.32, 9.43], [-1.66, 8.32, 11.76], [-3.33, 6.65, 11.76], [-3.33, 6.65, 14.11], [-1.66, 8.32, 14.11], [-1.66, 8.32, 16.47], [-3.33, 6.65, 16.47], [-3.33, 6.65, 18.82], [-1.66, 8.32, 18.82], [-1.66, 8.32, 21.17], [-3.33, 6.65, 21.17], [-3.33, 6.65, 23.53], [-1.66, 8.32, 23.53], [-1.83, 8.17, 25.89], [-3.48, 6.59, 25.78], [-3.62, 7.73, 29.86], [-1.84, 8.11, 28.07], [-8.32, 4.99, 7.1], [-6.66, 9.98, 7.09], [3.32, 6.65, 9.42], [-8.32, 4.99, 9.43], [-8.32, 4.99, 11.76], [0.0, 0.0, 11.76], [0.0, 0.0, 14.11], [-8.32, 4.99, 14.11], [-8.32, 4.99, 16.47], [0.0, 0.0, 16.47], [0.0, 0.0, 18.82], [-8.32, 4.99, 18.82], [-8.32, 4.99, 21.17], [0.0, 0.0, 21.17], [0.0, 0.0, 23.53], [-8.32, 4.99, 23.53], [-8.33, 4.99, 25.93], [-0.02, 0.09, 25.86], [3.05, 6.56, 29.0], [0.81, 1.82, 28.67], [1.66, 4.99, 7.1], [-0.0, 3.33, 7.09], [-0.0, 3.33, 9.42], [1.66, 4.99, 9.43], [1.66, 4.99, 11.76], [0.0, 3.33, 11.76], [0.0, 3.33, 14.11], [1.66, 4.99, 14.11], [1.66, 4.99, 16.47], [0.0, 3.33, 16.47], [0.0, 3.33, 18.82], [1.66, 4.99, 18.82], [1.66, 4.99, 21.17], [0.0, 3.33, 21.17], [0.0, 3.33, 23.53], [1.66, 4.99, 23.53], [1.73, 5.06, 25.8], [-0.02, 3.34, 25.86], [0.23, 3.74, 27.98], [1.59, 4.82, 29.36], [-1.66, 1.66, 7.1], [-0.0, 6.65, 7.09], [-0.0, 6.65, 9.42], [-1.67, 1.66, 9.43], [-1.66, 1.66, 11.76], [0.0, 6.65, 11.76], [0.0, 6.65, 14.11], [-1.66, 1.66, 14.11], [-1.66, 1.66, 16.47], [0.0, 6.65, 16.47], [0.0, 6.65, 18.82], [-1.66, 1.66, 18.82], [-1.66, 1.66, 21.17], [0.0, 6.65, 21.17], [0.0, 6.65, 23.53], [-1.66, 1.66, 23.53], [-1.63, 1.62, 25.77], [0.07, 6.59, 25.95], [-0.37, 6.7, 29.11], [-2.24, 1.8, 29.38], [0.55, 6.49, 46.7], [2.15, 6.81, 46.71], [1.64, 5.35, 46.18], [-2.26, 1.29, 46.18], [0.06, 5.51, 45.39], [-6.87, 9.36, 45.41], [-0.64, 1.14, 45.41], [-0.3, 3.34, 45.63], [-0.26, 7.22, 45.39], [0.45, 2.2, 45.28], [-1.05, 4.48, 45.28], [-2.27, 1.43, 44.47], [1.67, 5.23, 44.47], [-8.65, 5.65, 44.03], [-1.93, 4.33, 44.02], [2.25, 6.84, 43.98], [0.49, 6.48, 43.95], [-2.5, 2.76, 43.47], [1.89, 3.9, 43.47], [-9.03, 4.72, 42.58], [-1.09, 3.53, 42.58], [-1.54, 5.27, 42.58], [-1.17, 7.49, 42.56], [0.61, 3.07, 42.57], [-0.32, 6.34, 42.58], [-0.29, 0.37, 42.59], [1.89, 3.91, 41.69], [-2.5, 2.75, 41.69], [0.5, 6.48, 41.22], [2.24, 6.83, 41.2], [-1.92, 4.34, 41.16], [-8.65, 5.65, 41.15], [1.67, 5.24, 40.68], [-2.27, 1.42, 40.67], [0.12, 5.54, 39.78], [3.06, 6.03, 39.78], [-0.71, 1.11, 39.78], [-0.37, 3.32, 39.78], [-0.22, 7.24, 39.78], [0.5, 2.18, 39.78], [-1.12, 4.53, 39.78], [-2.27, 1.42, 38.89], [1.66, 5.24, 38.88], [-8.65, 5.65, 38.41], [-1.92, 4.34, 38.4], [2.24, 6.84, 38.36], [0.5, 6.48, 38.34], [-2.49, 2.75, 37.87], [1.89, 3.91, 37.87], [-9.03, 4.71, 36.97], [-1.1, 3.53, 36.97], [-1.54, 5.27, 36.97], [-1.2, 7.48, 36.97], [0.61, 3.08, 36.97], [-0.33, 6.34, 36.98], [-0.29, 0.37, 36.97], [1.89, 3.91, 36.08], [-2.5, 2.75, 36.08], [0.5, 6.48, 35.61], [2.24, 6.83, 35.59], [-1.92, 4.34, 35.55], [-8.65, 5.65, 35.54], [1.67, 5.24, 35.07], [-2.27, 1.42, 35.06], [0.12, 5.55, 34.15], [3.06, 6.04, 34.16], [-0.72, 1.12, 34.15], [-0.32, 3.35, 34.15], [-0.21, 7.24, 34.18], [0.51, 2.19, 34.16], [-1.12, 4.53, 34.17], [-2.27, 1.41, 33.25], [1.66, 5.24, 33.24], [-8.64, 5.65, 32.78], [-1.92, 4.32, 32.78], [2.24, 6.82, 32.7], [0.5, 6.48, 32.68], [-2.5, 2.74, 32.19], [1.87, 3.91, 32.18], [-9.01, 4.66, 31.39], [-1.11, 3.57, 31.29], [-1.57, 5.31, 31.4], [-1.21, 7.56, 31.31], [0.61, 3.05, 31.3], [-0.44, 6.38, 31.45], [-0.2, 0.32, 31.4], [1.89, 3.85, 30.35], [-2.49, 2.8, 30.37], [-2.02, 4.48, 29.89], [-8.56, 5.46, 29.89], [-4.44, 8.16, 46.7], [-2.84, 8.47, 46.71], [-3.35, 7.02, 46.18], [-7.25, 2.96, 46.18], [-4.94, 7.17, 45.39], [-1.88, 7.7, 45.41], [-5.63, 2.8, 45.41], [-5.29, 5.0, 45.63], [-5.26, 8.89, 45.39], [-4.54, 3.86, 45.28], [-6.04, 6.14, 45.28], [-7.26, 3.09, 44.47], [-3.32, 6.89, 44.47], [-3.65, 3.99, 44.03], [-6.92, 5.99, 44.02], [-2.75, 8.5, 43.98], [-4.5, 8.15, 43.95], [-7.49, 4.42, 43.47], [-3.1, 5.56, 43.47], [-4.04, 3.05, 42.58], [-6.08, 5.19, 42.58], [-6.54, 6.93, 42.58], [-6.16, 9.15, 42.56], [-4.38, 4.74, 42.57], [-5.31, 8.0, 42.58], [-5.28, 2.03, 42.59], [-3.1, 5.58, 41.69], [-7.49, 4.41, 41.69], [-4.49, 8.15, 41.22], [-2.75, 8.5, 41.2], [-6.91, 6.0, 41.16], [-3.66, 3.99, 41.15], [-3.33, 6.91, 40.68], [-7.26, 3.08, 40.67], [-4.87, 7.2, 39.78], [-1.93, 7.69, 39.78], [-5.7, 2.78, 39.78], [-5.36, 4.99, 39.78], [-5.21, 8.9, 39.78], [-4.49, 3.85, 39.78], [-6.11, 6.2, 39.78], [-7.26, 3.08, 38.89], [-3.33, 6.91, 38.88], [-3.66, 3.99, 38.41], [-6.91, 6.0, 38.4], [-2.76, 8.5, 38.36], [-4.49, 8.15, 38.34], [-7.48, 4.41, 37.87], [-3.1, 5.57, 37.87], [-4.04, 3.04, 36.97], [-6.09, 5.2, 36.97], [-6.54, 6.94, 36.97], [-6.19, 9.15, 36.97], [-4.38, 4.74, 36.97], [-5.33, 8.01, 36.98], [-5.28, 2.04, 36.97], [-3.1, 5.58, 36.08], [-7.49, 4.41, 36.08], [-4.49, 8.15, 35.61], [-2.75, 8.5, 35.59], [-6.91, 6.0, 35.55], [-3.66, 3.99, 35.54], [-3.33, 6.91, 35.07], [-7.26, 3.08, 35.06], [-4.87, 7.21, 34.19], [-1.92, 7.71, 34.17], [-5.72, 2.79, 34.19], [-5.31, 5.03, 34.16], [-5.21, 8.9, 34.19], [-4.5, 3.84, 34.18], [-6.12, 6.21, 34.18], [-7.27, 3.07, 33.31], [-3.32, 6.91, 33.31], [-3.67, 3.96, 32.81], [-6.91, 6.02, 32.8], [-2.76, 8.52, 32.75], [-4.49, 8.13, 32.75], [-7.46, 4.4, 32.32], [-3.11, 5.57, 32.33], [-4.09, 3.07, 31.33], [-6.06, 5.2, 31.43], [-6.5, 6.94, 31.34], [-6.05, 9.15, 31.25], [-4.4, 4.78, 31.44], [-5.32, 7.95, 31.45], [-5.3, 2.11, 31.41], [-3.16, 5.64, 30.63], [-7.39, 4.38, 30.6], [-6.87, 5.87, 29.99], [-3.81, 4.2, 29.93]], "largest_force_eV_per_A": 0.057}, "notes_on_the_results": {"warnings": ["The slab of CdO carries a field, by which its levels are put 0.22 eV lower at the interface than in its middle. The values are less sure for that.", "r²SCAN all but closes CdO's gap, so its edges are less sure.", "The slab of B₄C carries a field, by which its levels are put 0.44 eV higher at the interface than in its middle. The values are less sure for that.", "Alone, the slab of B₄C has states deep in its gap, as a face that isn't fully reconstructed does. Its bare levels, the dipole and the work may therefore be far from a real surface's, and so may the line-up where the crystals hardly bond.", "In r²SCAN's narrower gaps the two crystals' bands overlap, so charge that passes between them may make the offsets too small.", "The joined cell has rearranged, moving an atom of Cd in CdO by 2.0 Å, and another search could end elsewhere.", "The crystals have begun to react or mix, and the values include that. These atoms have lost at least half of their shortest bonds to their own crystal, and are bonded to the other: 1 Cd of CdO (from O to B)."]}, "run_times": ["structure search with the learned potential PET-MAD and D3 (320 atoms): 1,175 s on 16 vCPUs (AMD EPYC).", "r²SCAN+rVV10 potentials and edges of a bulk crystal in our DFT code, 2 runs (2 to 15 atoms): 5 to 6 s each on 16 vCPUs (AMD EPYC).", "HSE06 band edges of a bulk crystal in our DFT code, 2 runs (2 to 15 atoms): 5 to 6 s each on 16 vCPUs (AMD EPYC).", "r²SCAN+rVV10 relaxation of a slab in our DFT code, 6 runs (140 to 320 atoms): 179 to 1,979 s each on 16 vCPUs (AMD EPYC, Intel Xeon).", "r²SCAN+rVV10 single point of a slab in our DFT code, 5 runs (140 to 320 atoms): 38 to 784 s each on 16 vCPUs (Intel Xeon)."]}